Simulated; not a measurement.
{"formula": "LaMnOSe2", "space_group": "C2/m", "property": "Bader charges", "method": {"name": "r²SCAN, with Bader's analysis of the density", "program": "our DFT code", "known_error": "In our tests on over 100 crystals, our DFT code's and VASP's mean charges of an element differed by 0.01 e in the median, and by about 0.3 e at most, in perchlorates, where our DFT code's match a calculation with all the electrons."}, "notes": ["Sites are numbered by element in the order of the structure's list, and are given only where an element's atoms differ by 0.05 e or more.", "A Bader charge is not an oxidation state: in a salt it's usually smaller, and in an alloy it also counts how the atoms share the space.", "Our own script averages the atoms' charges, and gives any maximum of the density on a bond between two like atoms of a non-metal or metalloid to those atoms.", "Electrons between the atoms, as in an electride, count as an atom's unless the density has a maximum there.", "The remaining notes are on the crystal's structure and ground state.", "Without a U, r²SCAN can turn an insulating sulfide or selenide with moments into a metal, as r²SCAN did GaV₄S₈ in our tests, though most such metals had no gap in HSE06 either.", "r²SCAN can give a metal moments that are too large, or that the real one lacks, and can choose the wrong order."], "values": {"mean_charges_e": {"La": 2.01, "Mn": 1.29, "O": -1.32, "Se": -0.99}, "charges_of_unlike_sites_e": {"Mn1": 1.16, "Mn2": 1.42, "Se1": -1.06, "Se2": -0.92}, "mean_basin_volumes_Å3": {"La": 19.4, "Mn": 10.8, "O": 12.8, "Se": 27.4}}, "structure": {"cell": {"a": 11.499, "b": 3.968, "c": 8.569, "beta": 90.97}, "sites": [["La", "4i", 0.2288, 0, 0.6925], ["Mn", "2a", 0, 0, 0], ["Mn", "2d", 0, 0.5, 0.5], ["O", "4i", 0.3361, 0, 0.4429], ["Se", "4i", 0.0467, 0, 0.2975], ["Se", "4i", 0.3571, 0, 0.029]], "relaxed_in": "r²SCAN", "starting_structure": "a guess, made by putting other elements into another crystal's structure, and relaxing or resizing it with learned potentials"}, "ground_state": {"method": "r²SCAN", "program": "our DFT code", "energy_above_hull_meV_per_atom": 2, "magnetic_order": "ferromagnetic"}, "run_times": {"this_property": ["Our DFT code, r²SCAN single point with Bader charges (10 atoms, 432 k-points, spin-polarised): 43 s on 16 vCPUs (AMD EPYC)."]}}